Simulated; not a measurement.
{"property": "wetting of a surface by a metal: the energies of its first pseudomorphic layers", "metal": "Os", "substrate": "Zr(0001)", "series": ["Whole layers on Zr(0001), by the metal", "Whole layers of Os, by the substrate"], "slab": "The slab was cut from the bulk crystal, and its lowest 2 atoms are held. Its cell has 8 atoms.", "method": "Plane-wave PAW DFT in our DFT code, with a dipole correction, a 15×15 k-mesh and 0.15 eV of Gaussian smearing, from which the energies are extrapolated to none. r²SCAN+rVV10 (cutoff 570 eV) chose the structures. PBEsol (420 eV), rev-vdW-DF2 (420 eV) and RPBE (420 eV) relaxed those again wherever they give a value, with no wider search. Each of these has its own lattice constant, with r²SCAN+rVV10's c/a. r²SCAN+rVV10 in VASP (600 eV) gives single points on r²SCAN+rVV10's structures, for which two starts of the spins were tried. In our DFT code each final energy had a search for lower electronic states with collinear spins, which doesn't try every magnetic order. There is no spin–orbit, zero-point or thermal term, and no vibrations were calculated. The free atom is in each method's lowest state, which needn't be the real atom's.", "search": "Each layer has one atom in the face's smallest cell. It was relaxed from each deep hollow of the best stack so far. Each method then relaxed the best again from a shifted start with no symmetry, while the other places may be saddles. The buried layer began as the first, with its atom and the substrate's top one swapped. The face's smallest cell allows nothing with a longer period, such as a slightly denser or looser layer, a dislocation, a ripple, or an alloy or antiferromagnetic order within a layer, any of which could lie lower. The clean face is unreconstructed too, which favours wetting where the real one reconstructs.", "definitions": "A layer's energy is the best stack's with it less the best without it, for each atom, over the unstrained bulk metal. If the first is negative, a whole layer is lower than large islands on this bare surface, so the metal wets it in equilibrium. If it's positive, this pseudomorphic layer alone doesn't wet.", "known_errors": "This method missed our own mark against measurements. In r²SCAN+rVV10 the first layer's sign gave the observed growth in 29 of 35 pairs, and wrongly said 'wets' in 1 and 'does not wet' in 5, while guessing that metals alone are wetted gets 29. Most of the latter misses are cobalt's. Real growth needn't be in equilibrium, and no nitride or carbide was among those pairs. On twelve of their own faces, metals' layers, which should be zero, were within 0.04 eV of it (about 1% of their cohesive energies). The smallest cell can hold a layer that isn't stable. Growing a stack layer by layer can miss a lower one. ", "doubts": ["Some of these results are doubtful; see the notes after them."], "layers'_energies_over_the_bulk_metal_eV": {"layer 1": {"r²SCAN+rVV10": 0.95, "PBEsol": 0.95, "rev-vdW-DF2": 0.81, "RPBE": 0.69}, "layer 2": {"r²SCAN+rVV10": 1.99, "PBEsol": 1.91, "rev-vdW-DF2": 1.84, "RPBE": 1.94}, "layer 3": {"r²SCAN+rVV10": 1.29, "PBEsol": 1.05, "rev-vdW-DF2": 0.93, "RPBE": 1.02}}, "agreement_on_the_sign": {"layer 1": "all 4 methods agree", "layer 2": "all 4 methods agree", "layer 3": "all 4 methods agree"}, "first_layer's_change_of_the_surface_energy_J_per_m2": {"r²SCAN+rVV10": 1.68, "PBEsol": 1.74, "rev-vdW-DF2": 1.45, "RPBE": 1.2}, "first_layer's_binding_against_free_atoms_eV": {"r²SCAN+rVV10": 7.61, "PBEsol": 8.51, "rev-vdW-DF2": 7.91, "RPBE": 6.91, "r²SCAN+rVV10 in VASP": 7.56}, "first_layer_buried_under_the_substrate's_top_layer_over_lying_on_it_eV": {"r²SCAN+rVV10": -0.79, "PBEsol": -0.7, "rev-vdW-DF2": -0.67, "RPBE": -0.58, "r²SCAN+rVV10 in VASP": -0.78}, "free_atom's_unpaired_electrons": {"r²SCAN+rVV10": 4.0, "PBEsol": 4.0, "rev-vdW-DF2": 4.0, "RPBE": 4.0, "r²SCAN+rVV10 in VASP": 4.0}, "bulk_metal_cohesive_energy_eV": {"r²SCAN+rVV10": 8.56, "PBEsol": 9.46, "rev-vdW-DF2": 8.71, "RPBE": 7.59}, "in_r²SCAN+rVV10": {"surface_cell_ang": [[3.234, 0.0], [1.617, 2.8]], "bulk_metal": "hcp, with a = 2.731 Å and c = 4.309 Å", "principal_strains_of_the_layers_percent": {"against its own hcp (0001)": [18.4, 18.4]}, "clean_slab": {"work_function_eV": 4.08}, "with 1 layer": {"neighbours_beneath_from_the_first_layer_up": ["3 Zr at 2.57 Å"], "top_layer's_other_places_over_this_one_eV": {"3 Zr at 2.57 Å, and straight above Zr at a depth of 4.58 Å": 0.01}, "Hirshfeld_moments_from_the_first_layer_up_muB": [0.0], "top_layer's_d_band_centre_within_-10_to_8_eV_of_the_Fermi_level_eV": -0.95, "work_function_eV": 4.26, "atoms_ang": ["Zr 0.000 0.000 2.000", "Zr 3.234 1.867 4.569", "Zr 0.000 -0.003 7.174", "Zr 3.233 1.861 9.734", "Zr 0.000 -0.010 12.311", "Zr 3.233 1.855 14.874", "Zr -0.001 -0.014 17.407", "Zr 3.233 1.852 20.205", "Os 6.467 3.719 21.973"]}, "with 2 layers": {"neighbours_beneath_from_the_first_layer_up": ["3 Zr at 2.81 Å", "3 Os at 2.48 Å, and straight above Zr at a depth of 3.74 Å"], "top_layer's_other_places_over_this_one_eV": {"3 Os at 2.51 Å, and straight above Zr at a depth of 6.43 Å": 0.36}, "Hirshfeld_moments_from_the_first_layer_up_muB": [0.65, 1.76], "top_layer's_d_band_centre_within_-10_to_8_eV_of_the_Fermi_level_eV": -1.59, "work_function_eV": 4.74, "atoms_ang": ["Zr 0.000 0.000 2.000", "Zr 3.234 1.867 4.569", "Zr 0.002 -0.004 7.169", "Zr 3.237 1.860 9.738", "Zr 0.004 -0.010 12.303", "Zr 3.239 1.856 14.860", "Zr 0.006 -0.013 17.438", "Zr 3.240 1.853 20.028", "Os 6.473 3.720 22.132", "Os 8.090 4.653 23.770"]}, "with 3 layers": {"neighbours_beneath_from_the_first_layer_up": ["3 Zr at 2.72 Å", "1 Os at 2.64 Å and 2 Os at 2.65 Å, and straight above Zr at a depth of 3.85 Å", "3 Os at 2.47 Å, and straight above Os at a depth of 3.49 Å"], "top_layer's_other_places_over_this_one_eV": {"1 Os at 2.36 Å and 2 Os at 2.52 Å": 0.09}, "Hirshfeld_moments_from_the_first_layer_up_muB": [0.02, 0.67, 1.54], "top_layer's_d_band_centre_within_-10_to_8_eV_of_the_Fermi_level_eV": -1.66, "work_function_eV": 4.69, "atoms_ang": ["Zr 0.000 0.000 2.000", "Zr 3.234 1.867 4.569", "Zr 0.001 0.002 7.169", "Zr 3.235 1.870 9.739", "Zr 0.002 0.005 12.301", "Zr 3.236 1.874 14.866", "Zr 0.002 0.009 17.433", "Zr 3.237 1.879 20.043", "Os 6.472 3.748 22.021", "Os 8.089 4.683 23.896", "Os 11.322 6.550 25.512"]}, "with the buried layer": {"top_atoms_ang": ["Zr 3.234 1.867 14.861", "Zr 0.000 0.000 17.486", "Os 3.234 1.867 19.515", "Zr 4.851 2.800 21.401"]}}, "notes_on_the_results": {"doubts": ["The clean slab is magnetic in r²SCAN+rVV10 and RPBE, which may be an artefact, and the energies there include whatever of that magnetism the metal quenches.", "With the stack of 3, a layer moved from r²SCAN+rVV10's structure by 0.8 Å in rev-vdW-DF2, so that energy is of another structure, which also affects any that is counted from it."]}, "run_times": ["r²SCAN+rVV10 relaxation of a bulk metal in our DFT code, 2 runs (2 atoms): 15 to 18 s each on 8 vCPUs (AMD EPYC).", "r²SCAN+rVV10 relaxation of a clean slab in our DFT code (8 atoms): 281 s on 16 vCPUs (AMD EPYC).", "r²SCAN+rVV10 relaxation of whole layers, with the search for lower states, in our DFT code, 12 runs (9 to 11 atoms): 1,009 to 2,217 s each on 8 vCPUs (AMD EPYC).", "r²SCAN+rVV10 relaxation of whole layers from a shifted start, with no symmetry, in our DFT code, 4 runs (9 to 11 atoms): 289 to 918 s each on 8 vCPUs (AMD EPYC).", "PBEsol relaxation of a bulk metal in our DFT code, 2 runs (2 atoms): 9 to 10 s each on 8 vCPUs (AMD EPYC).", "PBEsol relaxation of a clean slab in our DFT code (8 atoms): 15 s on 16 vCPUs (AMD EPYC).", "PBEsol relaxation of whole layers, with the search for lower states, in our DFT code, 4 runs (9 to 11 atoms): 227 to 419 s each on 8 vCPUs (AMD EPYC).", "PBEsol relaxation of whole layers from a shifted start, with no symmetry, in our DFT code, 4 runs (9 to 11 atoms): 90 to 230 s each on 8 vCPUs (AMD EPYC).", "rev-vdW-DF2 relaxation of a bulk metal in our DFT code, 2 runs (2 atoms): 14 to 17 s each on 8 vCPUs (AMD EPYC).", "rev-vdW-DF2 relaxation of a clean slab in our DFT code (8 atoms): 19 s on 16 vCPUs (AMD EPYC).", "rev-vdW-DF2 relaxation of whole layers, with the search for lower states, in our DFT code, 5 runs (9 to 11 atoms): 129 to 385 s each on 8 vCPUs (AMD EPYC).", "rev-vdW-DF2 relaxation of whole layers from a shifted start, with no symmetry, in our DFT code, 4 runs (9 to 11 atoms): 78 to 331 s each on 8 vCPUs (AMD EPYC, Intel Xeon).", "RPBE relaxation of a bulk metal in our DFT code, 2 runs (2 atoms): 9 s each on 8 vCPUs (AMD EPYC).", "RPBE relaxation of a clean slab in our DFT code (8 atoms): 21 s on 16 vCPUs (AMD EPYC).", "RPBE relaxation of whole layers, with the search for lower states, in our DFT code, 4 runs (9 to 11 atoms): 330 to 567 s each on 8 vCPUs (AMD EPYC).", "RPBE relaxation of whole layers from a shifted start, with no symmetry, in our DFT code, 4 runs (9 to 11 atoms): 211 to 325 s each on 8 vCPUs (AMD EPYC).", "r²SCAN+rVV10 single point of a clean slab, with the search for lower states, in our DFT code (8 atoms): 221 s on 16 vCPUs (AMD EPYC).", "r²SCAN+rVV10 states of a free atom in our DFT code (1 atoms): 363 s on 8 vCPUs (AMD EPYC).", "PBEsol single point of a clean slab, with the search for lower states, in our DFT code (8 atoms): 40 s on 16 vCPUs (AMD EPYC).", "PBEsol states of a free atom in our DFT code (1 atoms): 23 s on 8 vCPUs (AMD EPYC).", "rev-vdW-DF2 single point of a clean slab, with the search for lower states, in our DFT code (8 atoms): 49 s on 16 vCPUs (AMD EPYC).", "rev-vdW-DF2 states of a free atom in our DFT code (1 atoms): 43 s on 8 vCPUs (AMD EPYC).", "RPBE single point of a clean slab, with the search for lower states, in our DFT code (8 atoms): 95 s on 16 vCPUs (AMD EPYC).", "RPBE states of a free atom in our DFT code (1 atoms): 55 s on 8 vCPUs (AMD EPYC)."]}